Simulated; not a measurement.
{"material": "Fm-3m Co(100) on R-3m B₆O(01-12)", "family": "metals on semiconductors and insulators", "design": {"substrate": "B6O", "film": "Co Fm-3m", "fit": 1}, "method": "One abrupt interface between two stoichiometric slabs in vacuum, at 0 K, with the film strained to the substrate. Indices are on the axes of each space group's standard setting. Each crystal was relaxed beforehand in r²SCAN+rVV10 in VASP. The learned potential PET-MAD ranked its faces and endings, and with D3 chose the arrangement, and but for magnetic metals and some other magnets set the film's thinning and inner displacements and each slab's far face, which DFT holds as they are. r²SCAN+rVV10 in our DFT code (PAW, 480 eV, dipole correction) relaxed up to 6 Å on each side of the interface, and the same atoms of each slab alone, for up to three pairs of endings. The values are those of the pair with the highest work of separation less the cost of its two cuts, which is the potential's less what the bare slabs gain in DFT. Band edges are those of the unstrained bulk crystals in HSE06, plus any spin–orbit shift from r²SCAN in VASP, lined up by the atoms' potentials in each slab's middle, and followed to the interface along any field there.", "check_against_measurements": {"summary": "The barriers were compared with published measurements on 249 pairs, whatever face was measured and with a pair's two barriers related by its measured gap, and were 0.45 eV off for electrons and 0.53 for holes (root mean square), with the largest misses on wide gaps. Their differences between two substrates under one metal beat predicting none, though for electrons only narrowly without the gaps of over 5 eV, but those between two metals on one substrate didn't: they were 0.44 eV off against 0.38, though 70% of those measured at 0.2 eV or more had the right sign. The works were compared with those of 62 pairs, mostly from liquid drops on ceramics or glass and then raised by 28% (the median by which the solid metals' calculated surface energies exceed their liquids' measured surface tensions), and were 0.76 J/m² too high on average, most of all on nitrides, SiC and diamond, and their differences were worse than predicting none (1.04 against 0.54 J/m²). The dipole is unchecked. Where two metals' barriers were calculated to differ by 0.65 eV or more, the measured difference was typically a third of that, so a ranking of metals is the calculation's, and may not hold in real contacts. The 25 electron barriers that were calculated at 0.6 eV or less, with 1.5 eV or more for holes, were 0.5 eV too low on average. About a fifth of the library was added after this comparison: most of its magnets, ordered alloys and semimetals, every crystal of over 24 atoms, and those with Pr, Nd or a noble gas. Eleven electron barriers with those metals, seven of them Cr's, were then 0.77 eV off, or 0.43 without Cr on BN, which was 2.2 eV too low. Three more were stopped unfinished.", "properties": {"electron barrier": {"bar": "missed, with an error in a change of substrate of 0.63 eV, against a bar of 0.40 and 1.31 for predicting no change", "least_change_taken_as_resolved": "0.65 eV"}, "hole barrier": {"bar": "missed, with an error in a change of substrate of 0.80 eV, against a bar of 0.40 and 1.71 for predicting no change", "least_change_taken_as_resolved": "0.8 eV"}}, "failed": {"a barrier's change between two metals on one substrate": "an error of 0.44 eV, against a bar of 0.40 and 0.38 for predicting no change", "work of separation": "an error in a change of 1.04 J/m², against a bar of 0.45 and 0.54 for predicting no change"}}, "warnings": ["Nothing tests how far the two crystals would react in time, or whether this interface could be grown. Other faces, endings or oxygen contents can give very different values."], "caution": "Some of these results are doubtful; see the notes after them.", "substrate": {"formula": "B6O", "space_group": "R-3m", "lattice_lengths_A": [5.373, 5.373, 12.259], "face": "(01-12)", "cells_in_the_ending": 1, "outer_planes_before_relaxing": "B₃, O at 0.6 Å, B₂ at 1.0 Å, B₂ at 1.5 Å", "on_the_relaxed_bare_face": "each element's outermost atom lies at a depth of 0.0 Å for B and 0.5 Å for O", "hse06_gap_eV": 2.8, "r2scan_rvv10_gap_without_spin_orbit_coupling_eV": 2.11, "spin_orbit_coupling_included": false, "bare_ionisation_energy_eV": 6.37, "bare_electron_affinity_eV": 3.56}, "film": {"formula": "Co", "space_group": "Fm-3m", "lattice_lengths_A": [3.502, 3.502, 3.502], "face": "(100)", "cells_in_the_ending": 1, "outer_planes_before_relaxing": "Co, Co at 1.8 Å", "note": "The lattice lengths are the unstrained crystal's, and the bare levels the strained film's.", "bare_work_function_eV": 4.51}, "fit": "9 cells of Co(100) on 2 of B₆O(01-12), with [01-1] along [2-201], in 55.1 Å² and 203 atoms; the film is strained by +2.3% and −2.3% in the plane and +0.0% along its normal", "values": {"electron_barrier_eV": 1.22, "hole_barrier_eV": 1.58, "work_of_separation_J_per_m2": 3.3, "shortest_distance_across_A": 1.98, "interface_dipole_eV": -0.27}, "standard_errors": {}, "definitions": {"electron_barrier_eV": "The substrate's conduction edge less the Fermi level.", "hole_barrier_eV": "The Fermi level less the substrate's valence edge.", "work_of_separation_J_per_m2": "The energy to part the interface into two relaxed slabs, with the film still strained.", "shortest_distance_across_A": "The shortest distance between an atom of the substrate and one of the film.", "interface_dipole_eV": "How far joining raises the film's levels against the substrate's, from where a common vacuum level puts them."}, "search": ["the learned potential PET-MAD, with D3's dispersion, relaxed 32 placings, and has a work of separation of 4.17 J/m² for this one", "B₆O ends, before relaxing and in one cell of its face, in B₃, O at 0.6 Å, B₂ at 1.0 Å, B₂ at 1.5 Å", "the potential has no spin, and was given Ni in place of Co", "in the search, ferromagnetic Co kept its bulk's structure throughout"], "other_endings": [], "bonding": "shortest distance across 1.98 Å (Co–B, the film's atom first); contacts within 1.17 times their covalent radii and 0.7 Å of both atoms' shortest: Co–B 23.6 per nm² at 1.98–2.43 Å, Co–O 3.6 per nm² at 2.20–2.23 Å", "structure": {"cell_A": [[5.13, 5.373, 0.0], [-5.13, 5.373, 0.0], [0.0, 0.0, 43.2]], "symbols": "B B B O B B B B B B O B B B B B B O B B B B B B O B B B B B B O B B B B B B O B B B B B B O B B B B B B O B B B B B B O B B B B B B O B B B B B B O B B B B B B O B B B B B B O B B B B B B O B B B B B B O B B B B B B O B B B B B B O B B B B B B O B B B B B B O B B B B B B O B B B Co Co Co Co Co Co Co Co Co Co Co Co Co Co Co Co Co Co Co Co Co Co Co Co Co Co Co Co Co Co Co Co Co Co Co Co Co Co Co Co Co Co Co Co Co Co Co Co Co Co Co Co Co Co Co Co Co Co Co Co Co Co Co", "substrate_atoms": 140, "positions_from_the_learned_potential_A": [[0.87, 2.69, 6.79], [-2.88, 7.25, 7.05], [2.25, 3.5, 7.06], [-5.01, 5.37, 7.36], [0.74, 1.2, 7.72], [0.74, 4.17, 7.72], [-1.82, 8.06, 8.15], [-0.18, 8.06, 8.18], [2.32, 4.12, 8.65], [-2.81, 6.62, 8.65], [-2.19, 5.37, 9.11], [0.78, 3.56, 9.42], [0.78, 1.81, 9.42], [2.29, 2.69, 9.67], [-1.47, 5.37, 10.4], [0.05, 4.48, 10.63], [0.05, 0.9, 10.63], [-2.13, 8.06, 10.98], [3.64, 3.96, 11.42], [-1.49, 6.78, 11.42], [-4.15, 5.37, 11.86], [-2.47, 5.37, 11.89], [0.01, 1.41, 12.33], [0.01, 3.96, 12.33], [0.63, 2.69, 12.78], [-1.53, 6.26, 13.12], [3.6, 4.48, 13.12], [-0.02, 5.37, 13.37], [1.34, 2.69, 14.09], [-2.27, 7.17, 14.34], [2.86, 3.58, 14.34], [-4.44, 5.37, 14.68], [-3.81, 6.65, 15.13], [1.32, 4.1, 15.13], [-1.34, 8.06, 15.57], [0.35, 2.69, 15.6], [2.82, 4.1, 16.04], [-2.31, 6.65, 16.04], [-1.69, 5.37, 16.48], [1.28, 3.58, 16.83], [1.28, 1.8, 16.83], [-2.33, 8.06, 17.08], [-0.98, 5.37, 17.79], [0.54, 4.48, 18.04], [0.54, 0.89, 18.04], [-1.62, 8.06, 18.38], [-1.0, 9.33, 18.83], [-1.0, 6.78, 18.83], [-3.66, 5.37, 19.27], [-1.97, 5.37, 19.3], [0.5, 1.41, 19.74], [0.5, 3.96, 19.74], [1.11, 2.69, 20.2], [-1.05, 6.26, 20.51], [4.08, 4.49, 20.51], [-4.66, 5.37, 20.78], [1.82, 2.69, 21.51], [-1.8, 7.18, 21.69], [3.34, 3.57, 21.69], [-3.94, 5.38, 22.08], [-3.31, 6.64, 22.55], [1.82, 4.11, 22.55], [-0.82, 8.06, 22.85], [0.84, 2.69, 23.06], [3.38, 4.14, 23.37], [-1.75, 6.6, 23.36], [-1.13, 5.39, 23.8], [1.84, 3.58, 24.24], [-3.28, 7.18, 24.24], [-1.62, 8.05, 24.31], [0.87, 8.06, 6.79], [2.25, 7.25, 7.05], [-2.88, 3.5, 7.06], [0.12, 5.37, 7.36], [0.74, 6.57, 7.72], [0.74, 9.55, 7.72], [-1.82, 2.69, 8.15], [-0.18, 2.69, 8.18], [-2.81, 4.12, 8.65], [2.32, 6.62, 8.65], [2.94, 5.37, 9.11], [0.78, 8.94, 9.42], [0.78, 7.18, 9.42], [2.29, 8.06, 9.67], [3.66, 5.37, 10.4], [0.05, 9.85, 10.63], [0.05, 6.27, 10.63], [-2.13, 2.69, 10.98], [-1.49, 3.96, 11.42], [3.64, 6.78, 11.42], [0.98, 5.37, 11.86], [2.67, 5.37, 11.89], [0.01, 6.78, 12.33], [0.01, 9.33, 12.33], [0.63, 8.06, 12.78], [3.6, 6.26, 13.12], [-1.53, 4.48, 13.12], [5.11, 5.37, 13.37], [1.34, 8.06, 14.09], [2.86, 7.17, 14.34], [-2.27, 3.58, 14.34], [0.69, 5.37, 14.68], [1.32, 6.65, 15.13], [-3.81, 4.1, 15.13], [-1.34, 2.69, 15.57], [0.35, 8.06, 15.6], [-2.31, 4.1, 16.04], [2.82, 6.65, 16.04], [3.44, 5.37, 16.48], [1.28, 8.95, 16.83], [1.28, 7.17, 16.83], [-2.33, 2.69, 17.08], [4.15, 5.37, 17.79], [0.54, 9.86, 18.04], [0.54, 6.26, 18.04], [-1.62, 2.69, 18.38], [-1.0, 3.96, 18.83], [-1.0, 1.41, 18.83], [1.47, 5.37, 19.27], [3.16, 5.37, 19.3], [0.5, 6.78, 19.74], [0.5, 9.33, 19.74], [1.13, 8.06, 20.19], [4.09, 6.26, 20.53], [-1.04, 4.48, 20.53], [0.47, 5.37, 20.78], [1.85, 8.06, 21.5], [3.36, 7.17, 21.75], [-1.77, 3.57, 21.75], [1.19, 5.37, 22.08], [1.8, 6.63, 22.54], [-3.33, 4.11, 22.54], [-0.84, 2.68, 23.0], [0.84, 8.06, 22.98], [-1.78, 4.16, 23.44], [3.35, 6.58, 23.45], [4.0, 5.35, 23.81], [-3.34, 3.57, 24.22], [1.78, 7.18, 24.22], [-1.87, 2.68, 24.44], [-2.44, 4.52, 36.41], [-0.73, 4.52, 34.66], [-2.44, 4.52, 32.91], [-0.73, 4.52, 31.16], [-2.44, 4.52, 29.4], [-0.73, 4.52, 27.65], [-2.44, 4.52, 25.9], [-0.73, 6.31, 36.41], [0.98, 6.31, 34.66], [-0.73, 6.31, 32.91], [0.98, 6.31, 31.16], [-0.73, 6.31, 29.4], [0.98, 6.31, 27.65], [-0.73, 6.31, 25.9], [0.98, 8.1, 36.41], [-2.44, 2.73, 34.66], [0.98, 8.1, 32.91], [-2.44, 2.73, 31.16], [0.98, 8.1, 29.4], [-2.44, 2.73, 27.65], [0.98, 8.1, 25.9], [-0.73, 2.73, 36.41], [0.98, 2.73, 34.66], [-0.73, 2.73, 32.91], [0.98, 2.73, 31.16], [-0.73, 2.73, 29.4], [0.98, 2.73, 27.65], [-0.73, 2.73, 25.9], [0.98, 4.52, 36.41], [2.69, 4.52, 34.66], [0.98, 4.52, 32.91], [2.69, 4.52, 31.16], [0.98, 4.52, 29.4], [2.69, 4.52, 27.65], [0.98, 4.52, 25.9], [2.69, 6.31, 36.41], [-0.73, 0.94, 34.66], [2.69, 6.31, 32.91], [-0.73, 0.94, 31.16], [2.69, 6.31, 29.4], [-0.73, 0.94, 27.65], [2.69, 6.31, 25.9], [-4.15, 6.31, 36.41], [-2.44, 6.31, 34.66], [-4.15, 6.31, 32.91], [-2.44, 6.31, 31.16], [-4.15, 6.31, 29.4], [-2.44, 6.31, 27.65], [-4.15, 6.31, 25.9], [-2.44, 8.1, 36.41], [-0.73, 8.1, 34.66], [-2.44, 8.1, 32.91], [-0.73, 8.1, 31.16], [-2.44, 8.1, 29.4], [-0.73, 8.1, 27.65], [-2.44, 8.1, 25.9], [-0.73, 9.89, 36.41], [-4.15, 4.52, 34.66], [-0.73, 9.89, 32.91], [-4.15, 4.52, 31.16], [-0.73, 9.89, 29.4], [-4.15, 4.52, 27.65], [-0.73, 9.89, 25.9]], "relaxed_positions_A": [[0.87, 2.69, 6.79], [-2.88, 7.25, 7.05], [2.25, 3.5, 7.06], [-5.01, 5.37, 7.36], [0.74, 1.2, 7.72], [0.74, 4.17, 7.72], [-1.82, 8.06, 8.15], [-0.18, 8.06, 8.18], [2.32, 4.12, 8.65], [-2.81, 6.62, 8.65], [-2.19, 5.37, 9.11], [0.78, 3.56, 9.42], [0.78, 1.81, 9.42], [2.29, 2.69, 9.67], [-1.47, 5.37, 10.4], [0.05, 4.48, 10.63], [0.05, 0.9, 10.63], [-2.13, 8.06, 10.98], [3.64, 3.96, 11.42], [-1.49, 6.78, 11.42], [-4.15, 5.37, 11.86], [-2.47, 5.37, 11.89], [0.01, 1.41, 12.33], [0.01, 3.96, 12.33], [0.63, 2.69, 12.78], [-1.53, 6.26, 13.12], [3.6, 4.48, 13.12], [-0.02, 5.37, 13.37], [1.34, 2.69, 14.09], [-2.27, 7.17, 14.34], [2.86, 3.58, 14.34], [-4.44, 5.37, 14.68], [-3.81, 6.65, 15.13], [1.32, 4.1, 15.13], [-1.34, 8.06, 15.57], [0.35, 2.69, 15.6], [2.82, 4.1, 16.04], [-2.31, 6.65, 16.04], [-1.69, 5.37, 16.48], [1.28, 3.58, 16.83], [1.28, 1.8, 16.83], [-2.33, 8.06, 17.08], [-0.98, 5.37, 17.79], [0.54, 4.48, 18.04], [0.54, 0.89, 18.04], [-1.62, 8.06, 18.38], [-1.0, 9.33, 18.83], [-1.0, 6.78, 18.83], [-3.66, 5.37, 19.27], [-1.97, 5.37, 19.3], [0.5, 1.41, 19.74], [0.5, 3.96, 19.74], [1.12, 2.69, 20.19], [-1.04, 6.26, 20.52], [4.09, 4.49, 20.52], [-4.65, 5.38, 20.78], [1.83, 2.69, 21.5], [-1.78, 7.17, 21.72], [3.35, 3.58, 21.71], [-3.93, 5.38, 22.08], [-3.3, 6.64, 22.55], [1.83, 4.11, 22.54], [-0.82, 8.06, 22.9], [0.87, 2.69, 23.02], [3.39, 4.13, 23.39], [-1.75, 6.62, 23.39], [-1.15, 5.4, 23.84], [1.85, 3.57, 24.23], [-3.28, 7.19, 24.23], [-1.67, 8.07, 24.41], [0.87, 8.06, 6.79], [2.25, 7.25, 7.05], [-2.88, 3.5, 7.06], [0.12, 5.37, 7.36], [0.74, 6.57, 7.72], [0.74, 9.55, 7.72], [-1.82, 2.69, 8.15], [-0.18, 2.69, 8.18], [-2.81, 4.12, 8.65], [2.32, 6.62, 8.65], [2.94, 5.37, 9.11], [0.78, 8.94, 9.42], [0.78, 7.18, 9.42], [2.29, 8.06, 9.67], [3.66, 5.37, 10.4], [0.05, 9.85, 10.63], [0.05, 6.27, 10.63], [-2.13, 2.69, 10.98], [-1.49, 3.96, 11.42], [3.64, 6.78, 11.42], [0.98, 5.37, 11.86], [2.67, 5.37, 11.89], [0.01, 6.78, 12.33], [0.01, 9.33, 12.33], [0.63, 8.06, 12.78], [3.6, 6.26, 13.12], [-1.53, 4.48, 13.12], [5.11, 5.37, 13.37], [1.34, 8.06, 14.09], [2.86, 7.17, 14.34], [-2.27, 3.58, 14.34], [0.69, 5.37, 14.68], [1.32, 6.65, 15.13], [-3.81, 4.1, 15.13], [-1.34, 2.69, 15.57], [0.35, 8.06, 15.6], [-2.31, 4.1, 16.04], [2.82, 6.65, 16.04], [3.44, 5.37, 16.48], [1.28, 8.95, 16.83], [1.28, 7.17, 16.83], [-2.33, 2.69, 17.08], [4.15, 5.37, 17.79], [0.54, 9.86, 18.04], [0.54, 6.26, 18.04], [-1.62, 2.69, 18.38], [-1.0, 3.96, 18.83], [-1.0, 1.41, 18.83], [1.47, 5.37, 19.27], [3.16, 5.37, 19.3], [0.5, 6.78, 19.74], [0.5, 9.33, 19.74], [1.13, 8.06, 20.19], [4.1, 6.26, 20.54], [-1.03, 4.48, 20.53], [0.48, 5.37, 20.78], [1.85, 8.06, 21.5], [3.37, 7.17, 21.76], [-1.76, 3.57, 21.76], [1.2, 5.37, 22.08], [1.82, 6.64, 22.54], [-3.31, 4.11, 22.54], [-0.82, 2.69, 23.0], [0.85, 8.06, 22.97], [-1.76, 4.16, 23.46], [3.37, 6.59, 23.47], [3.99, 5.35, 23.84], [-3.32, 3.56, 24.2], [1.8, 7.19, 24.2], [-1.82, 2.69, 24.49], [-2.46, 4.51, 36.48], [-0.75, 4.51, 34.73], [-2.46, 4.51, 32.98], [-0.75, 4.51, 31.23], [-2.45, 4.5, 29.44], [-0.68, 4.52, 27.66], [-2.42, 4.32, 25.97], [-0.75, 6.3, 36.48], [0.96, 6.3, 34.73], [-0.75, 6.3, 32.98], [0.96, 6.3, 31.23], [-0.76, 6.3, 29.45], [0.93, 6.38, 27.66], [-0.88, 6.29, 25.87], [0.96, 8.09, 36.48], [-2.46, 2.72, 34.73], [0.96, 8.09, 32.98], [-2.46, 2.72, 31.23], [0.95, 8.09, 29.44], [-2.41, 2.72, 27.72], [0.82, 8.08, 25.89], [-0.75, 2.72, 36.48], [0.96, 2.72, 34.73], [-0.75, 2.72, 32.98], [0.96, 2.72, 31.23], [-0.76, 2.72, 29.49], [0.98, 2.72, 27.88], [-0.44, 2.72, 26.03], [0.96, 4.51, 36.48], [2.67, 4.51, 34.73], [0.96, 4.51, 32.98], [2.67, 4.51, 31.23], [0.97, 4.54, 29.47], [2.65, 4.59, 27.68], [1.07, 4.7, 25.86], [2.67, 6.3, 36.48], [-0.75, 0.93, 34.73], [2.67, 6.3, 32.98], [-0.75, 0.93, 31.23], [2.68, 6.32, 29.44], [-0.68, 0.91, 27.67], [2.72, 6.48, 25.98], [-4.17, 6.3, 36.48], [-2.46, 6.3, 34.73], [-4.17, 6.3, 32.98], [-2.46, 6.3, 31.23], [-4.16, 6.27, 29.47], [-2.49, 6.22, 27.69], [-4.07, 6.11, 25.87], [-2.46, 8.09, 36.48], [-0.75, 8.09, 34.73], [-2.46, 8.09, 32.98], [-0.75, 8.09, 31.23], [-2.44, 8.09, 29.49], [-0.83, 8.09, 27.67], [-2.7, 8.09, 26.11], [-0.75, 9.88, 36.48], [-4.17, 4.51, 34.73], [-0.75, 9.88, 32.98], [-4.17, 4.51, 31.23], [-0.76, 9.88, 29.45], [-4.2, 4.42, 27.66], [-0.88, 9.89, 25.87]], "largest_force_eV_per_A": 0.066}, "notes_on_the_results": {"known_limit": "Against measurements of liquid metals on crystals with a gap, this method's works of separation did worse than predicting no change. They are those of ideal, clean faces, and can be many times the measured ones, above all on diamond, SiC and nitrides. "}, "run_times": ["structure search with the learned potential PET-MAD and D3 (203 atoms): 601 s on 16 vCPUs (AMD EPYC).", "r²SCAN+rVV10 potentials and edges of a bulk crystal in our DFT code (14 atoms): 4 s on 16 vCPUs (AMD EPYC).", "HSE06 band edges of a bulk crystal in our DFT code (14 atoms): 8 s on 16 vCPUs (Intel Xeon).", "r²SCAN+rVV10 relaxation of a slab in our DFT code, 3 runs (63 to 203 atoms): 49 to 1,152 s each on 16 vCPUs (AMD EPYC, Intel Xeon).", "r²SCAN+rVV10 single point of a slab in our DFT code (203 atoms): 298 s on 60 vCPUs (AMD EPYC).", "r²SCAN+rVV10 single point of a slab in our DFT code, 2 runs (63 to 140 atoms): 28 to 62 s each on 16 vCPUs (AMD EPYC).", "r²SCAN+rVV10 single point of a slab in our DFT code, with no result as it stopped with an error, 2 runs: 429 to 579 s each on 16 vCPUs (AMD EPYC)."]}